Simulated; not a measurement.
{"series": "Ag clusters on bare Ge(100), with buckled dimers (p(2×2))", "what_changes": "the number of atoms", "about": "These values are gathered from the members' own records, and the series may have further members that aren't given here. A pair of members is compared in the methods that have both. The methods disagree on it if two put it in opposite orders, each by more than any stated margin, and it's otherwise too close to tell if one is within that margin. Signs are counted likewise. A percentage is null where the mean size is within the margin. Agreement between methods doesn't show that they're right.", "quantities": [{"quantity": "heaped less flat, for the whole cluster (positive if flat is lower), in eV", "methods_and_checks": ["Slab DFT in our DFT code, on the lowest flat and heaped clusters that a search with learned potentials and DFT found. Each semilocal method relaxed those, and any hybrid's or VASP's values are single points. A positive binding is a gain. One that breaks or much stretches a bond of the slab counts as reacted, and is used only where no other was found, or where most clusters react. A cluster is heaped if an atom sits on top of others, or stands over 1.2 Å above one and clearly further from the slab, so an upright one counts. Any other is called flat, and can be tilted, puckered or even three-dimensional. Either may be a saddle. This method missed our own marks against measurements. In r²SCAN+rVV10, dimers' binding on metals had a median error of 47% (0.09 eV; always guessing the measured median gives 34%), too strong in 6 of 14, with the right sign in 10 of 11 changes over 0.1 eV. Lone atoms' binding, nearly all on metals, had a median error of 26% (0.53 eV; always guessing the measured median gives 15%), too strong in 21 of 26, with the right sign in 48 of 62 changes over 0.1 eV. Whether the flat cluster of six is the lower gave the observed wetting in 50 of 59 pairs, and wrongly said 'wets' in 9 and 'does not wet' in 0, while guessing that metals alone are wetted gets 50. No nitride, silica or passivated face was among these. The search can miss a form's lowest cluster, and the slab, its mesh or a sheet's cell can be too small. A search of twice the effort from another seed, on 25 random pairs whose surface mostly stays intact, ended over 0.1 eV lower for 8 of 129 structures and as much higher for 1 (by at most 1.2 eV, or 11% of that one's binding against free atoms). It found 6 forms that the first hadn't, and missed 3. With a denser mesh (and a metal one layer thicker) or a wider sheet, the binding per atom of 12 clusters of four against free atoms moved by at most 0.09 eV (2%). Heaped less flat moved by at most 0.11 eV (10% of its mean size), but for one case whose new search missed the lowest heap, by 2.0 eV."], "members": [{"member": "2 atoms", "note": "Its heaped form reaches 1.2 Å deeper than the flat one, into the surface or a hollow of it, and so isn't a mound on top. In PBEsol and rev-vdW-DF2 its lone adatom is another, from a wider search. Its own record lists doubts.", "r²SCAN+rVV10": 0.69, "PBEsol": 0.59, "rev-vdW-DF2": 0.49, "HSE06+D3(BJ)": 0.63}, {"member": "3 atoms", "note": "Its heaped form reaches 1.2 Å deeper than the flat one, into the surface or a hollow of it, and so isn't a mound on top. In PBEsol and rev-vdW-DF2 its lone adatom is another, from a wider search. Its own record lists doubts.", "r²SCAN+rVV10": 0.76, "PBEsol": 0.7, "rev-vdW-DF2": 0.81}, {"member": "4 atoms", "note": "Its heaped form reaches 1.4 Å deeper than the flat one, into the surface or a hollow of it, and so isn't a mound on top. In PBEsol and rev-vdW-DF2 its lone adatom is another, from a wider search. Its own record lists doubts.", "r²SCAN+rVV10": 0.77, "PBEsol": 0.57, "rev-vdW-DF2": 0.56, "HSE06+D3(BJ)": 0.67}, {"member": "5 atoms", "note": "Its heaped form reaches 1.5 Å deeper than the flat one, into the surface or a hollow of it, and so isn't a mound on top. In PBEsol and rev-vdW-DF2 its lone adatom is another, from a wider search. Its own record lists doubts.", "r²SCAN+rVV10": 0.7, "PBEsol": 0.7, "rev-vdW-DF2": 0.51}, {"member": "6 atoms", "note": "Its heaped form reaches 1.8 Å deeper than the flat one, into the surface or a hollow of it, and so isn't a mound on top. In PBEsol and rev-vdW-DF2 its lone adatom is another, from a wider search. Its own record lists doubts.", "r²SCAN+rVV10": 0.49, "PBEsol": 0.57, "rev-vdW-DF2": 0.36, "HSE06+D3(BJ)": 0.3}], "agreement": {"margin": 0.05, "all methods": {"on_each_member's_sign": {"agree": 5, "disagree": 0}, "on_each_pair's_order": {"agree": 3, "disagree": 1, "too_close_to_tell": 6}}, "PBEsol against r²SCAN+rVV10": {"on_each_member's_sign": {"agree": 5, "disagree": 0}, "on_each_pair's_order": {"agree": 3, "disagree": 1, "too_close_to_tell": 6}, "mean_difference": -0.056, "mean_absolute_difference_as_percent_of_the_mean_size": 12.9, "mean_absolute_difference_in_changes_between_members_as_percent_of_their_mean_size": 104.8}, "rev-vdW-DF2 against r²SCAN+rVV10": {"on_each_member's_sign": {"agree": 5, "disagree": 0}, "on_each_pair's_order": {"agree": 7, "disagree": 0, "too_close_to_tell": 3}, "mean_difference": -0.136, "mean_absolute_difference_as_percent_of_the_mean_size": 22.9, "mean_absolute_difference_in_changes_between_members_as_percent_of_their_mean_size": 93.7}, "HSE06+D3(BJ) against r²SCAN+rVV10": {"on_each_member's_sign": {"agree": 3, "disagree": 0}, "on_each_pair's_order": {"agree": 2, "disagree": 0, "too_close_to_tell": 1}, "mean_difference": -0.117, "mean_absolute_difference_as_percent_of_the_mean_size": 17.9, "mean_absolute_difference_in_changes_between_members_as_percent_of_their_mean_size": 46.4}}}, {"quantity": "binding of the last atom, against a lone adatom, in eV", "methods_and_checks": ["Slab DFT in our DFT code, on the lowest flat and heaped clusters that a search with learned potentials and DFT found. Each semilocal method relaxed those, and any hybrid's or VASP's values are single points. A positive binding is a gain. One that breaks or much stretches a bond of the slab counts as reacted, and is used only where no other was found, or where most clusters react. A cluster is heaped if an atom sits on top of others, or stands over 1.2 Å above one and clearly further from the slab, so an upright one counts. Any other is called flat, and can be tilted, puckered or even three-dimensional. Either may be a saddle. This method missed our own marks against measurements. In r²SCAN+rVV10, dimers' binding on metals had a median error of 47% (0.09 eV; always guessing the measured median gives 34%), too strong in 6 of 14, with the right sign in 10 of 11 changes over 0.1 eV. Lone atoms' binding, nearly all on metals, had a median error of 26% (0.53 eV; always guessing the measured median gives 15%), too strong in 21 of 26, with the right sign in 48 of 62 changes over 0.1 eV. Whether the flat cluster of six is the lower gave the observed wetting in 50 of 59 pairs, and wrongly said 'wets' in 9 and 'does not wet' in 0, while guessing that metals alone are wetted gets 50. No nitride, silica or passivated face was among these. The search can miss a form's lowest cluster, and the slab, its mesh or a sheet's cell can be too small. A search of twice the effort from another seed, on 25 random pairs whose surface mostly stays intact, ended over 0.1 eV lower for 8 of 129 structures and as much higher for 1 (by at most 1.2 eV, or 11% of that one's binding against free atoms). It found 6 forms that the first hadn't, and missed 3. With a denser mesh (and a metal one layer thicker) or a wider sheet, the binding per atom of 12 clusters of four against free atoms moved by at most 0.09 eV (2%). Heaped less flat moved by at most 0.11 eV (10% of its mean size), but for one case whose new search missed the lowest heap, by 2.0 eV."], "members": [{"member": "2 atoms", "note": "Its heaped form reaches 1.2 Å deeper than the flat one, into the surface or a hollow of it, and so isn't a mound on top. In PBEsol and rev-vdW-DF2 its lone adatom is another, from a wider search. Its own record lists doubts.", "r²SCAN+rVV10": 0.47, "PBEsol": 0.29, "rev-vdW-DF2": 0.2, "HSE06+D3(BJ)": 0.57}, {"member": "3 atoms", "note": "Its heaped form reaches 1.2 Å deeper than the flat one, into the surface or a hollow of it, and so isn't a mound on top. In PBEsol and rev-vdW-DF2 its lone adatom is another, from a wider search. Its own record lists doubts.", "r²SCAN+rVV10": 0.37, "PBEsol": 0.24, "rev-vdW-DF2": 0.35}, {"member": "4 atoms", "note": "Its heaped form reaches 1.4 Å deeper than the flat one, into the surface or a hollow of it, and so isn't a mound on top. In PBEsol and rev-vdW-DF2 its lone adatom is another, from a wider search. Its own record lists doubts.", "r²SCAN+rVV10": 0.68, "PBEsol": 0.66, "rev-vdW-DF2": 0.35}, {"member": "5 atoms", "note": "Its heaped form reaches 1.5 Å deeper than the flat one, into the surface or a hollow of it, and so isn't a mound on top. In PBEsol and rev-vdW-DF2 its lone adatom is another, from a wider search. Its own record lists doubts.", "r²SCAN+rVV10": 0.44, "PBEsol": 0.38, "rev-vdW-DF2": 0.33}, {"member": "6 atoms", "note": "Its heaped form reaches 1.8 Å deeper than the flat one, into the surface or a hollow of it, and so isn't a mound on top. In PBEsol and rev-vdW-DF2 its lone adatom is another, from a wider search. Its own record lists doubts.", "r²SCAN+rVV10": 0.47, "PBEsol": 0.49, "rev-vdW-DF2": 0.29}], "agreement": {"margin": 0.05, "all methods": {"on_each_member's_sign": {"agree": 5, "disagree": 0}, "on_each_pair's_order": {"agree": 2, "disagree": 2, "too_close_to_tell": 6}}, "PBEsol against r²SCAN+rVV10": {"on_each_member's_sign": {"agree": 5, "disagree": 0}, "on_each_pair's_order": {"agree": 6, "disagree": 0, "too_close_to_tell": 4}, "mean_difference": -0.074, "mean_absolute_difference_as_percent_of_the_mean_size": 16.9, "mean_absolute_difference_in_changes_between_members_as_percent_of_their_mean_size": 78.5}, "rev-vdW-DF2 against r²SCAN+rVV10": {"on_each_member's_sign": {"agree": 5, "disagree": 0}, "on_each_pair's_order": {"agree": 2, "disagree": 2, "too_close_to_tell": 6}, "mean_difference": -0.182, "mean_absolute_difference_as_percent_of_the_mean_size": 37.4, "mean_absolute_difference_in_changes_between_members_as_percent_of_their_mean_size": 120.0}}}, {"quantity": "energy per atom over the bulk metal, in eV", "methods_and_checks": ["Slab DFT in our DFT code, on the lowest flat and heaped clusters that a search with learned potentials and DFT found. Each semilocal method relaxed those, and any hybrid's or VASP's values are single points. A positive binding is a gain. One that breaks or much stretches a bond of the slab counts as reacted, and is used only where no other was found, or where most clusters react. A cluster is heaped if an atom sits on top of others, or stands over 1.2 Å above one and clearly further from the slab, so an upright one counts. Any other is called flat, and can be tilted, puckered or even three-dimensional. Either may be a saddle. This method missed our own marks against measurements. In r²SCAN+rVV10, dimers' binding on metals had a median error of 47% (0.09 eV; always guessing the measured median gives 34%), too strong in 6 of 14, with the right sign in 10 of 11 changes over 0.1 eV. Lone atoms' binding, nearly all on metals, had a median error of 26% (0.53 eV; always guessing the measured median gives 15%), too strong in 21 of 26, with the right sign in 48 of 62 changes over 0.1 eV. Whether the flat cluster of six is the lower gave the observed wetting in 50 of 59 pairs, and wrongly said 'wets' in 9 and 'does not wet' in 0, while guessing that metals alone are wetted gets 50. No nitride, silica or passivated face was among these. The search can miss a form's lowest cluster, and the slab, its mesh or a sheet's cell can be too small. A search of twice the effort from another seed, on 25 random pairs whose surface mostly stays intact, ended over 0.1 eV lower for 8 of 129 structures and as much higher for 1 (by at most 1.2 eV, or 11% of that one's binding against free atoms). It found 6 forms that the first hadn't, and missed 3. With a denser mesh (and a metal one layer thicker) or a wider sheet, the binding per atom of 12 clusters of four against free atoms moved by at most 0.09 eV (2%). Heaped less flat moved by at most 0.11 eV (10% of its mean size), but for one case whose new search missed the lowest heap, by 2.0 eV."], "members": [{"member": "2 atoms", "note": "Its heaped form reaches 1.2 Å deeper than the flat one, into the surface or a hollow of it, and so isn't a mound on top. In PBEsol and rev-vdW-DF2 its lone adatom is another, from a wider search. Its own record lists doubts.", "r²SCAN+rVV10": 0.62, "PBEsol": 0.61, "rev-vdW-DF2": 0.55}, {"member": "3 atoms", "note": "Its heaped form reaches 1.2 Å deeper than the flat one, into the surface or a hollow of it, and so isn't a mound on top. In PBEsol and rev-vdW-DF2 its lone adatom is another, from a wider search. Its own record lists doubts.", "r²SCAN+rVV10": 0.58, "PBEsol": 0.58, "rev-vdW-DF2": 0.46}, {"member": "4 atoms", "note": "Its heaped form reaches 1.4 Å deeper than the flat one, into the surface or a hollow of it, and so isn't a mound on top. In PBEsol and rev-vdW-DF2 its lone adatom is another, from a wider search. Its own record lists doubts.", "r²SCAN+rVV10": 0.48, "PBEsol": 0.46, "rev-vdW-DF2": 0.42}, {"member": "5 atoms", "note": "Its heaped form reaches 1.5 Å deeper than the flat one, into the surface or a hollow of it, and so isn't a mound on top. In PBEsol and rev-vdW-DF2 its lone adatom is another, from a wider search. Its own record lists doubts.", "r²SCAN+rVV10": 0.47, "PBEsol": 0.44, "rev-vdW-DF2": 0.4}, {"member": "6 atoms", "note": "Its heaped form reaches 1.8 Å deeper than the flat one, into the surface or a hollow of it, and so isn't a mound on top. In PBEsol and rev-vdW-DF2 its lone adatom is another, from a wider search. Its own record lists doubts.", "r²SCAN+rVV10": 0.45, "PBEsol": 0.41, "rev-vdW-DF2": 0.39}], "agreement": {"margin": 0.04, "all methods": {"on_each_member's_sign": {"agree": 5, "disagree": 0}, "on_each_pair's_order": {"agree": 5, "disagree": 0, "too_close_to_tell": 5}}, "PBEsol against r²SCAN+rVV10": {"on_each_member's_sign": {"agree": 5, "disagree": 0}, "on_each_pair's_order": {"agree": 6, "disagree": 0, "too_close_to_tell": 4}, "mean_difference": -0.02, "mean_absolute_difference_as_percent_of_the_mean_size": 3.8, "mean_absolute_difference_in_changes_between_members_as_percent_of_their_mean_size": 22.2}, "rev-vdW-DF2 against r²SCAN+rVV10": {"on_each_member's_sign": {"agree": 5, "disagree": 0}, "on_each_pair's_order": {"agree": 5, "disagree": 0, "too_close_to_tell": 5}, "mean_difference": -0.076, "mean_absolute_difference_as_percent_of_the_mean_size": 14.6, "mean_absolute_difference_in_changes_between_members_as_percent_of_their_mean_size": 28.9}}}]}